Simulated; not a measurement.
{"reaction": "TiH2F2 + BH3 → TiH3F + BH2F", "what": "Exchange of ligands in the gas: F on Ti changes places with H on the B of BH3.", "about": "One reaction of two uncharged molecules in the gas. The first is a precursor for atomic layer or chemical vapour deposition, a fragment of one or the product of its earlier exchanges, and the other a co-reactant, etchant, by-product or radical that it may meet. Such reactions run where doses overlap, and are only analogues of those on a surface. The reaction was listed by rule, so the same pair may react faster in another way, and its molecules may never have been made. Each is taken as a monomer, though some, such as BH3 and many of Al's, dimerise. Formulas show which atoms are joined, and no multiple bonds.", "method": {"program": "PySCF 2.15.1, in Gaussian basis sets with density fitting. Elements beyond Kr have scalar-relativistic core potentials, and lighter ones no relativity.", "search": "The learned potential OrbMol-v2 searched each molecule's shapes, conformers and spins. It sought the path from random guesses with the bonds half made, and by drawing the free molecules together, and followed each saddle down on both sides. Isomers of one complex are taken to interconvert freely.", "structures": "The lowest few forms of each molecule and the lowest path's saddles were relaxed in ωB97X-D3(BJ), in def2-TZVP with def2-SVP on C and H. So were that path's intermediates, and the reactants' complex and the deepest one where the potential binds them by over 34 kJ/mol, in one whole spin. That functional also gave the harmonic vibrations (by finite differences), the dipoles, the Mayer bond orders and the Hirshfeld charges, whose free atoms are spherical, spin-restricted Hartree–Fock ones.", "energies": "Single points on those structures in def2-TZVPD, with no counterpoise correction. ωB97M-V is the main method, and each molecule has the spin that is lowest in it. Open shells are unrestricted, and so is a singlet saddle, pair's complex or molecule with a partly filled d shell, where ωB97X-D3(BJ) finds that lower. Those states were tested for stability only in that functional, from which the others start. The d⁰ molecules of Cr, Ru and Os were tested too, unless a doubt says otherwise, but are taken as open shells only where all four functionals prefer that by 8 kJ/mol or more, since exact exchange favours it. Other singlet molecules are restricted and untested. r²SCAN has no exact exchange, and usually puts barriers too low. Spin–orbit coupling is left out, but for the levels of free O, OH and halogen atoms, which are from separate first-order PBE0 runs in our DFT code.", "CCSD(T)": "On restricted Hartree–Fock orbitals with a frozen core, in def2-TZVPP, plus MP2's change on going to def2-QZVPP. It isn't extrapolated to a complete basis. Transition metals' outer s and p shells, and the d shells of Ga to Br and In to I, are correlated in these valence bases with no counterpoise correction, which overbinds their saddles and complexes (by up to 26 kJ/mol, or 39%, in a few tests in MP2).", "thermal_terms": "Ideal gases at 1 bar, of rigid rotors with unscaled harmonic vibrations, each in one conformer. The entropy of modes under about 100 cm⁻¹ is damped by Grimme's formula. All the methods share these terms.", "rates": "Transition-state theory from the free reactants over each saddle, with Eckart's tunnelling. That is in series with their meeting, as hard spheres 5 Å across, and with the products' parting, by detailed balance with such a meeting (or for a single product, with its falling apart at kT/h). They're forward rates, in the limit of high pressure, with any complex in a steady state. An error of 10 kJ/mol changes one eightfold at 300 °C. The shared entropies' error can be tenfold too, and isn't in the spread."}, "known_errors": ["Against measurements on small molecules, ωB97M-V missed three of our five marks. Its reaction enthalpies are off by 7 kJ/mol on average (8%) in 27 cases with no transition metal, which passed, and by 20 (24%) in 14 with one, which missed. Its 16 rates of abstraction are off threefold on average, which passed. Its 12 other rates are off twentyfold, and their changes between like cases by 106%, which missed. The worst are its only two of transition metals: Ti(NMe2)4 with NH3 is ten million times too slow, for no known reason, and Fe(CO)4 with H2, which changes spin, 20,000 times too fast. Its 20 activation energies are off by 7 kJ/mol (42%), which missed. In that order CCSD(T), which lacks that Ti case, is off by 6%, 16%, elevenfold, eightfold and 21%. Four more cases have no calculated rate. Nearly all the rates are of silanes and germanes, and none is of Mo, W, Ru, Rh or Ir, nor of an exchange between centres, a silylation, an addition to an oxo or a transfer of O.", "In 47 random cases with a rate, most of them small, a separate search from other random starts gave one over ten times higher in 1 (2%), by 300,000 times, and over ten times lower in 2.", "DFT refines only the potential's lowest saddle for a stage, unless that fails. "], "molecules": {"TiH2F2": {"spin": "singlet", "reacting_bonds": ["Ti–F 1.74 Å, order 0.98"], "dipole_D": 0.52, "symmetry_number": 2}, "BH3": {"spin": "singlet", "reacting_bonds": ["B–H 1.20 Å, order 0.98"], "charges_e": ["B +0.18"], "dipole_D": 0.0, "symmetry_number": 6}, "TiH3F": {"spin": "singlet", "reacting_bonds": ["Ti–H 1.69 Å, order 0.97"], "dipole_D": 0.71, "symmetry_number": 3}, "BH2F": {"spin": "singlet", "reacting_bonds": ["B–F 1.32 Å, order 1.21"], "charges_e": ["B +0.26"], "dipole_D": 0.79, "symmetry_number": 2}}, "reaction_enthalpy_at_298_K_kJ_mol": {"ωB97M-V": 80.3, "PW6B95-D3(BJ)": 79.9, "PBE0-D3(BJ)": 83.8, "r²SCAN-D4": 92.3, "CCSD(T)": 87.2, "range": "12.4 kJ/mol, 15% of their mean size", "signs": "agree"}, "of_which_zero_point_kJ_mol": -1.6, "reaction_entropy_at_298_K_J_mol_K": 9.0, "ωB97M-V_reaction_free_energy_at_1_bar_kJ_mol": {"100 °C": 77.0, "200 °C": 76.2, "300 °C": 75.4, "400 °C": 74.6}, "paths": [{"whole_spin": "singlet", "tries": 64, "path": "The lowest found. A lower one may exist.", "stages": [{"no_barrier": "On the potential the free reactants can fall together into the products' complex with no barrier. ωB97X-D3(BJ) single points at 16 places on that approach, from +1 to -72 kJ/mol over those molecules in their lowest spins, show none over 4 kJ/mol, though one between two of them wouldn't show, and that functional and basis tend to bind more than ωB97M-V does."}], "lowest_complexes_found": [{"what": "the reactants' complex", "enthalpy_over_the_free_reactants_at_298_K_kJ_mol": {"ωB97M-V": -195.8, "PW6B95-D3(BJ)": -215.1, "PBE0-D3(BJ)": -223.1, "r²SCAN-D4": -225.9, "range": "30.1 kJ/mol, 14% of their mean size", "signs": "agree"}, "entropy_at_298_K_J_mol_K": -143.7, "parting": ["Ti–F 1.75 Å, order 0.99", "B–H 1.25 Å, order 0.73"], "forming": ["Ti–H 1.99 Å, order 0.24", "B–F 3.33 Å, order 0.00"], "other_bonds_between_the_two": ["Ti–B 2.13 Å, order 0.61", "Ti–H 1.99 Å, order 0.24", "H–B 1.28 Å, order 0.64"], "charge_on_the_first_reactants_atoms_e": 0.1}]}], "rates": {"no_saddle": "The methods enter only by the reaction's free energy, so their agreement says nothing of the rate's error.", "°C": [100, 200, 300, 400], "log10_rate_constant_cm3_per_molecule_and_s": {"ωB97M-V": [-20.1, -17.7, -16.1, -15.0], "PW6B95-D3(BJ)": [-20.0, -17.6, -16.1, -15.0], "PBE0-D3(BJ)": [-20.6, -18.1, -16.4, -15.3], "r²SCAN-D4": [-21.8, -19.0, -17.2, -15.9], "CCSD(T)": [-21.1, -18.4, -16.7, -15.5], "range": [1.8, 1.4, 1.1, 0.9]}, "ωB97M-V_log10_chance_per_collision": [-10.9, -8.5, -7.0, -5.9], "ωB97M-V_limited_at_300_°C_by": "the products' parting, so this is only a ceiling, and the need to line up can make the real rate far lower"}, "doubts": ["Some of these results are doubtful; see the notes after them."], "notes_on_the_results": {"doubts": ["At 100 °C and 1 bar a complex's free energy in ωB97M-V is 142 kJ/mol under both the free reactants' and the products'. So once collisions have cooled it the pair can be held there, and the products may come far more slowly than this rate, which counts only free reactants."]}, "run_times": ["search over shapes, conformers and spins, with the learned potential OrbMol-v2, 4 runs (4 to 5 atoms): 12 to 27 s each on 4 vCPUs (AMD EPYC).", "ωB97X-D3(BJ) relaxations and vibrations, and single points in four functionals, in PySCF, 4 runs (4 to 5 atoms): 14 to 69 s each on 4 vCPUs (AMD EPYC).", "search for a reaction's path, with the learned potential OrbMol-v2 (9 atoms): 185 s on 16 vCPUs (AMD EPYC).", "ωB97X-D3(BJ) single points along a path, in PySCF (9 atoms): 121 s on 8 vCPUs (AMD EPYC).", "ωB97X-D3(BJ) relaxation of a complex, its vibrations, and single points in four functionals, in PySCF (9 atoms): 195 s on 8 vCPUs (AMD EPYC).", "CCSD(T) in a triple-zeta basis, and MP2 in that and a quadruple-zeta one, in PySCF, 4 runs (4 to 5 atoms): 5 to 105 s each on 4 vCPUs (AMD EPYC)."]}